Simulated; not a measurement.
{"series": "Selective deposition: HfCl₄ [hafnium tetrachloride] on a layer of SiMe₂Cl₂ [dichlorodimethylsilane] on each surface", "what_changes": "the surface", "about": "These values are gathered from the members' own records, and the series may have further members that aren't given here. A pair of members is compared in the methods that have both. The methods disagree on it if two put it in opposite orders, each by more than any stated margin, and it's otherwise too close to tell if one is within that margin. Signs are counted likewise. A percentage is null where the mean size is within the margin. Agreement between methods doesn't show that they're right.", "quantities": [{"quantity": "the whole precursor's adsorption energy on the full layer, in eV", "methods_and_checks": ["Plane-wave PAW DFT on slabs in the DFT code. Learned potentials proposed the structures, r²SCAN+rVV10 converged them, and any other method is a single point on those. Energies have no zero-point terms. Each member has the fastest of its searched reactions, by transition-state theory at 250 °C and 10 Pa, so the sort can change along the series. A product can fall back until its by-product leaves, or until a further step uses it up, which is assumed to take a second. An H atom that splits off an arriving molecule on a metal is assumed not to return. The layer is one packing in a small periodic cell, on an ideal slab, and a missing molecule repeats in every cell. A real layer has a range of gaps, and boundaries and dirt, and can spread aside to make room. A co-reactant can also change it, as by hydrolysing a silane's remaining ligands. So these numbers don't say whether a real film grows. No barrier in a layer has been checked against a measurement. Forty cases on layers were searched again, from another seed and with twice the effort. In r²SCAN+rVV10, 76 bound states moved by 0.06 eV on average (5% of the binding), and three were lower by 0.2 to 0.9 eV. 126 reactions' tops moved by 0.15 eV (13% of their mean distance from the gas's level): 12 were lower by 0.2 to 1.3 eV, and 14 higher by 0.2 to 1.0. So the fastest rate at 250 °C moved over a hundredfold on 17 of 75 faces. Both searches share their potentials and their rules for sites, and can miss the same path. These are calculated steps on ideal slabs, and no forecast of whether or where a film grows, even where the methods agree. A rule that we built on such steps called 22 of 50 published cases of selective deposition rightly (44%), where always saying “no selectivity” gets 25."], "members": [{"member": "amorphous HfO₂ with 6.7 OH per nm²", "r²SCAN+rVV10": -0.69, "rev-vdW-DF2": -0.56, "optB88-vdW": -0.82, "HSE06-D3(BJ)": -0.87, "ωB97M-V": -0.81}, {"member": "amorphous SiO₂ with 4.1 OH per nm²", "r²SCAN+rVV10": -0.47, "rev-vdW-DF2": -0.37, "optB88-vdW": -0.6, "HSE06-D3(BJ)": -0.62, "ωB97M-V": -0.58}, {"member": "amorphous Si₃N₄ with 4.3 NH₂ and 4.3 NH per nm²", "r²SCAN+rVV10": -0.69, "rev-vdW-DF2": -0.52, "optB88-vdW": -0.73, "HSE06-D3(BJ)": -0.75, "ωB97M-V": -0.79}, {"member": "bare Ru(0001)", "r²SCAN+rVV10": -0.49, "rev-vdW-DF2": -0.36, "optB88-vdW": -0.67}]}, {"quantity": "the energy of the fastest reaction's top on the full layer, from the reactants, in eV", "methods_and_checks": ["Plane-wave PAW DFT on slabs in the DFT code. Learned potentials proposed the structures, r²SCAN+rVV10 converged them, and any other method is a single point on those. Energies have no zero-point terms. Each member has the fastest of its searched reactions, by transition-state theory at 250 °C and 10 Pa, so the sort can change along the series. A product can fall back until its by-product leaves, or until a further step uses it up, which is assumed to take a second. An H atom that splits off an arriving molecule on a metal is assumed not to return. The layer is one packing in a small periodic cell, on an ideal slab, and a missing molecule repeats in every cell. A real layer has a range of gaps, and boundaries and dirt, and can spread aside to make room. A co-reactant can also change it, as by hydrolysing a silane's remaining ligands. So these numbers don't say whether a real film grows. No barrier in a layer has been checked against a measurement. Forty cases on layers were searched again, from another seed and with twice the effort. In r²SCAN+rVV10, 76 bound states moved by 0.06 eV on average (5% of the binding), and three were lower by 0.2 to 0.9 eV. 126 reactions' tops moved by 0.15 eV (13% of their mean distance from the gas's level): 12 were lower by 0.2 to 1.3 eV, and 14 higher by 0.2 to 1.0. So the fastest rate at 250 °C moved over a hundredfold on 17 of 75 faces. Both searches share their potentials and their rules for sites, and can miss the same path. These are calculated steps on ideal slabs, and no forecast of whether or where a film grows, even where the methods agree. A rule that we built on such steps called 22 of 50 published cases of selective deposition rightly (44%), where always saying “no selectivity” gets 25."], "members": [{"member": "amorphous HfO₂ with 6.7 OH per nm²", "note": "O–H* + HfCl₄ → O–HfCl₃* + HCl. Somewhere on its path other bonds changed too, or an inhibitor was pushed up.", "r²SCAN+rVV10": 1.33, "rev-vdW-DF2": 1.51, "optB88-vdW": 1.28, "HSE06-D3(BJ)": 1.22, "ωB97M-V": 1.17}, {"member": "amorphous SiO₂ with 4.1 OH per nm²", "note": "O–H* + HfCl₄ → O–HfCl₃* + HCl.", "r²SCAN+rVV10": 0.22, "rev-vdW-DF2": 0.36, "optB88-vdW": 0.11, "HSE06-D3(BJ)": 0.18, "ωB97M-V": 0.16}, {"member": "amorphous Si₃N₄ with 4.3 NH₂ and 4.3 NH per nm²", "note": "N–H* + HfCl₄ → N–HfCl₃* + HCl.", "r²SCAN+rVV10": 0.69, "rev-vdW-DF2": 0.93, "optB88-vdW": 0.76, "HSE06-D3(BJ)": 0.46, "ωB97M-V": 0.54}]}, {"quantity": "the whole precursor's adsorption energy on the layer with one molecule missing, in eV", "methods_and_checks": ["Plane-wave PAW DFT on slabs in the DFT code. Learned potentials proposed the structures, r²SCAN+rVV10 converged them, and any other method is a single point on those. Energies have no zero-point terms. Each member has the fastest of its searched reactions, by transition-state theory at 250 °C and 10 Pa, so the sort can change along the series. A product can fall back until its by-product leaves, or until a further step uses it up, which is assumed to take a second. An H atom that splits off an arriving molecule on a metal is assumed not to return. The layer is one packing in a small periodic cell, on an ideal slab, and a missing molecule repeats in every cell. A real layer has a range of gaps, and boundaries and dirt, and can spread aside to make room. A co-reactant can also change it, as by hydrolysing a silane's remaining ligands. So these numbers don't say whether a real film grows. No barrier in a layer has been checked against a measurement. Forty cases on layers were searched again, from another seed and with twice the effort. In r²SCAN+rVV10, 76 bound states moved by 0.06 eV on average (5% of the binding), and three were lower by 0.2 to 0.9 eV. 126 reactions' tops moved by 0.15 eV (13% of their mean distance from the gas's level): 12 were lower by 0.2 to 1.3 eV, and 14 higher by 0.2 to 1.0. So the fastest rate at 250 °C moved over a hundredfold on 17 of 75 faces. Both searches share their potentials and their rules for sites, and can miss the same path. These are calculated steps on ideal slabs, and no forecast of whether or where a film grows, even where the methods agree. A rule that we built on such steps called 22 of 50 published cases of selective deposition rightly (44%), where always saying “no selectivity” gets 25."], "members": [{"member": "amorphous HfO₂ with 6.7 OH per nm²", "r²SCAN+rVV10": -1.22, "rev-vdW-DF2": -0.88, "optB88-vdW": -1.1, "HSE06-D3(BJ)": -1.32, "ωB97M-V": -1.4}, {"member": "amorphous SiO₂ with 4.1 OH per nm²", "r²SCAN+rVV10": -0.91, "rev-vdW-DF2": -0.68, "optB88-vdW": -0.96, "HSE06-D3(BJ)": -1.03, "ωB97M-V": -1.01}, {"member": "amorphous Si₃N₄ with 4.3 NH₂ and 4.3 NH per nm²", "r²SCAN+rVV10": -1.68, "rev-vdW-DF2": -1.39, "optB88-vdW": -1.63, "HSE06-D3(BJ)": -1.93, "ωB97M-V": -1.85}, {"member": "bare Ru(0001)", "note": "No sound bound state of the whole precursor was found."}]}, {"quantity": "the energy of the fastest reaction's top on the layer with one molecule missing, from the reactants, in eV", "methods_and_checks": ["Plane-wave PAW DFT on slabs in the DFT code. Learned potentials proposed the structures, r²SCAN+rVV10 converged them, and any other method is a single point on those. Energies have no zero-point terms. Each member has the fastest of its searched reactions, by transition-state theory at 250 °C and 10 Pa, so the sort can change along the series. A product can fall back until its by-product leaves, or until a further step uses it up, which is assumed to take a second. An H atom that splits off an arriving molecule on a metal is assumed not to return. The layer is one packing in a small periodic cell, on an ideal slab, and a missing molecule repeats in every cell. A real layer has a range of gaps, and boundaries and dirt, and can spread aside to make room. A co-reactant can also change it, as by hydrolysing a silane's remaining ligands. So these numbers don't say whether a real film grows. No barrier in a layer has been checked against a measurement. Forty cases on layers were searched again, from another seed and with twice the effort. In r²SCAN+rVV10, 76 bound states moved by 0.06 eV on average (5% of the binding), and three were lower by 0.2 to 0.9 eV. 126 reactions' tops moved by 0.15 eV (13% of their mean distance from the gas's level): 12 were lower by 0.2 to 1.3 eV, and 14 higher by 0.2 to 1.0. So the fastest rate at 250 °C moved over a hundredfold on 17 of 75 faces. Both searches share their potentials and their rules for sites, and can miss the same path. These are calculated steps on ideal slabs, and no forecast of whether or where a film grows, even where the methods agree. A rule that we built on such steps called 22 of 50 published cases of selective deposition rightly (44%), where always saying “no selectivity” gets 25."], "members": [{"member": "amorphous HfO₂ with 6.7 OH per nm²", "note": "O–H* + HfCl₄ → O–HfCl₃* + HCl.", "r²SCAN+rVV10": -0.05, "rev-vdW-DF2": 0.12, "optB88-vdW": -0.12, "HSE06-D3(BJ)": -0.15, "ωB97M-V": -0.14}, {"member": "amorphous SiO₂ with 4.1 OH per nm²", "note": "O–H* + HfCl₄ → O–HfCl₃* + HCl.", "r²SCAN+rVV10": -0.19, "rev-vdW-DF2": -0.02, "optB88-vdW": -0.3, "HSE06-D3(BJ)": -0.26, "ωB97M-V": -0.22}, {"member": "amorphous Si₃N₄ with 4.3 NH₂ and 4.3 NH per nm²", "note": "N–H* + HfCl₄ → N–HfCl₃* + HCl. Its top is a constrained structure, and no saddle. Its products apart lie higher still.", "r²SCAN+rVV10": -0.52, "rev-vdW-DF2": -0.33, "optB88-vdW": -0.53, "HSE06-D3(BJ)": -0.76, "ωB97M-V": -0.63}]}]}